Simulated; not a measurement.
{"formula": "LaSb2", "space_group": "P2_1/c", "property": "plasma frequency and Fermi velocity", "method": {"name": "r²SCAN+rVV10", "program": "Our DFT code and BoltzTraP2 26.3.1", "known_error": "In our tests on 28 metals, its plasma frequencies missed the measured ones by 13% in the median and were mostly too high, most of all in the magnets Fe and FeSn, at 1.7 and 2.6 times the measured."}, "notes": ["BoltzTraP2 interpolated the bands from 442 irreducible k-points. The sums over the Fermi surface are at 300 K, without spin–orbit coupling. The plasma frequency is Drude's, unscreened. All electrons are taken to have one mean free path λ, which isn't calculated. Correlations that make electrons heavier are left out."], "caution": "Some of these results are doubtful; see the notes after them.", "structure": {"cell": {"a": 4.485, "b": 7.514, "c": 11.512, "beta": 107.67}, "sites": [["La", "4e", 0.0939, 0.1897, 0.3617], ["Sb", "4e", 0.2478, 0.6244, 0.4471], ["Sb", "4e", 0.4575, 0.1332, 0.6773]], "relaxed_in": "r²SCAN+rVV10", "starting_structure": "a guess, made by putting other elements into another crystal's structure, and relaxing or resizing it with learned potentials"}, "values": {"plasma_frequency_eV": 0.34, "rms_fermi_velocity_1e5_m_per_s": 2.3, "resistivity_times_mean_free_path_1e-16_ohm_m2": null, "lowest_plasma_frequency_eV": 0.29, "highest_plasma_frequency_eV": 0.38, "resistivity_times_mean_free_path_along_best_axis_1e-16_ohm_m2": 944, "resistivity_times_mean_free_path_along_worst_axis_1e-16_ohm_m2": null}, "ground_state": {"method": "r²SCAN+rVV10", "program": "our DFT code", "energy_above_hull_meV_per_atom": 0, "magnetic_order": "none"}, "repeats": [{"of": "a sum over the Fermi surface", "report": ["Where the record gives no value, any figure that this repeat has for it isn't a value either.", "Fermi surface at 300 K, on the structure that our DFT code relaxed, by BoltzTraP2 on VASP's bands in r²SCAN+rVV10 without spin–orbit coupling.", "The plasma frequency is 0.38 eV normal to the bc plane, 0.33 along b and 0.29 along c, with a root mean square of 0.33. The root-mean-square velocity is 2.30 × 10⁵ m/s. On its own k-mesh and at 300 K, this sum has 0.025 states per eV and atom at the Fermi level.", "With one mean free path for all electrons, the resistivity times that path is 949 × 10⁻¹⁶ Ω m² normal to the bc plane, 1100 along b and 1300 along c, with a harmonic mean of 1100. In a table or target, no product counts as more than 999. A larger product is only rough, and the k-mesh's noise can make it far too low.", "Each run chooses its own uniform k-mesh, which here has 1,536 points, so part of any difference from another run may be the mesh's."], "run_times": {"this_calculation": ["BoltzTraP2, band interpolation and Boltzmann transport, 3 runs (12 atoms, 4 bands): from 2 s (65 irreducible k-points) to 3 s (442 irreducible k-points) on 4 vCPUs (Intel Xeon), summing to 7 s."]}}], "notes_on_the_results": {"notes": ["The plasma frequency is 0.38 eV normal to the bc plane, 0.33 along b and 0.29 along c, with a root mean square of 0.34. On their own k-mesh, these sums have 0.025 states per eV and atom at the Fermi level.", "The resistivity times λ is 944 × 10⁻¹⁶ Ω m² normal to the bc plane, 1100 along b and 1300 along c, with a harmonic mean of 1100. A product of over 999 isn't given as a value, since it is only rough, and the k-mesh's noise can make it far too low.", "In this method it has few carriers, whose number rests on a slight overlap of the bands, so these figures are only rough.", "The remaining notes are on the crystal's structure and ground state.", "The ground state's bands, in r²SCAN+rVV10, touch or overlap only slightly, and that functional can close a real gap."]}, "run_times": {"this_property": ["Our DFT code, r²SCAN+rVV10 single point with band energies, 5 runs (12 atoms, 72 k-points): from 13 s (bands at 65 k-points) to 67 s (bands at 442 k-points) on 16 vCPUs, summing to 2.7 min.", "BoltzTraP2, band interpolation and Boltzmann transport, 3 runs (12 atoms, 4 bands): from 2 s (65 irreducible k-points) to 3 s (442 irreducible k-points) on 4 vCPUs (Intel Xeon), summing to 7 s.", "Together these used 44 vCPU-minutes."]}}